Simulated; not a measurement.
{"series": "Pairs of S on a site of O with a defect on a site of Ga in β-Ga2O3, at the charge +2", "what_changes": "the partner", "about": "These values are gathered from the members' own records, and the series may have further members that aren't given here. A pair of members is compared in the methods that have both. The methods disagree on it if two put it in opposite orders, each by more than any stated margin, and it's otherwise too close to tell if one is within that margin. Signs are counted likewise. A percentage is null where the mean size is within the margin. Agreement between methods doesn't show that they're right.", "quantities": [{"quantity": "the relaxation volume with the Fermi level tied to the conduction band's edge, in Å³", "methods_and_checks": ["Plane-wave PAW DFT, from supercells' stresses, with each method on its own lattice. Against measurements, and as a share of their mean size, HSE06 missed the volumes of 12 dopants in Si, Ge, GaAs and diamond by 20% on average, the pressure shifts of 16 levels in Si, Ge, GaAs and InP by 19%, and the traceless dipoles of 6 defects in Si and diamond by 26%, with every clear sign right. Most of those levels' shifts are largely the band's own. No other host was checked, and so no oxide or nitride."], "members": [{"member": "Fe on a site of Ga", "HSE06": 27.0, "DD-r²SCAN": 26.5, "r²SCAN": 26.1}, {"member": "Li on a site of Ga", "HSE06": 27.8, "DD-r²SCAN": 26.5, "r²SCAN": 26.4}], "agreement": {"margin": 0.7, "all methods": {"on_each_member's_sign": {"agree": 2, "disagree": 0}, "on_each_pair's_order": {"agree": 0, "disagree": 0, "too_close_to_tell": 1}}, "DD-r²SCAN against HSE06": {"on_each_member's_sign": {"agree": 2, "disagree": 0}, "on_each_pair's_order": {"agree": 0, "disagree": 0, "too_close_to_tell": 1}, "mean_difference": -0.9, "mean_absolute_difference_as_percent_of_the_mean_size": 3.3, "mean_absolute_difference_in_changes_between_members_as_percent_of_their_mean_size": 100.0}, "r²SCAN against HSE06": {"on_each_member's_sign": {"agree": 2, "disagree": 0}, "on_each_pair's_order": {"agree": 0, "disagree": 0, "too_close_to_tell": 1}, "mean_difference": -1.15, "mean_absolute_difference_as_percent_of_the_mean_size": 4.2, "mean_absolute_difference_in_changes_between_members_as_percent_of_their_mean_size": 62.5}}}]}